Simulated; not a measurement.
{"formula": "Mg2Hg2OF6", "space_group": "Fd-3m", "property": "elastic stiffness", "method": {"name": "r²SCAN, from the stresses under strains of about 1% with the atoms relaxed, at 0 K", "program": "dft", "known_error": "In our tests of r²SCAN on semiconductors and insulators without moments, the bulk modulus was typically 6% from the measured one (167 crystals), and the shear modulus 4%, mostly too high (57)."}, "notes": ["The constants are the independent ones, in Voigt's notation.", "The first three moduli are a polycrystal's, as Hill's means of Reuss's and Voigt's bounds, and they give the sound speeds and the Debye temperature. The hydrostatic bulk modulus is a single crystal's, in the limit of zero pressure. The minimum conductivity is Cahill's estimate of what vibrations alone would carry in the same solid fully disordered, at high temperature, and isn't the crystal's.", "An elastically stable crystal can still have unstable vibrations.", "The values leave out spin–orbit coupling.", "The remaining notes are on the crystal's structure and ground state.", "The gap of a halide in r²SCAN is typically 25 to 35% too narrow, by our tests.", "With spin–orbit coupling a gap in r²SCAN is usually too narrow, so it needn't be nearer the real one than the gap without."], "values": {"bulk_modulus_GPa": 110, "shear_modulus_GPa": 39.1, "young_modulus_GPa": 105, "poisson_ratio": 0.34, "elastically_stable": true, "elastic_constants_GPa": {"C11": 164, "C12": 82.5, "C44": 38.0}, "density_g_per_cm3": 7.03, "hydrostatic_bulk_modulus_GPa": 110, "bulk_modulus_bounds_GPa": [110, 110], "shear_modulus_bounds_GPa": [39.0, 39.1], "universal_anisotropy_index": 0.01, "bulk_over_shear_modulus": 2.81, "young_moduli_along_x_y_z_GPa": [109, 109, 109], "linear_compressibilities_along_x_y_z_per_TPa": [3.04, 3.04, 3.04], "longitudinal_sound_speed_km_per_s": 4.8, "transverse_sound_speed_km_per_s": 2.36, "mean_sound_speed_km_per_s": 2.65, "debye_temperature_K": 340, "minimum_lattice_thermal_conductivity_W_per_m_K": 0.99}, "structure": {"origin_choice": 2, "cell": {"a": 10.309}, "sites": [["Mg", "16c", 0, 0, 0], ["Hg", "16d", 0.5, 0.5, 0.5], ["O", "8b", 0.375, 0.375, 0.375], ["F", "48f", 0.3207, 0.125, 0.125]], "relaxed_in": "r²SCAN", "starting_structure": "a guess, made by putting other elements into another crystal's structure, and relaxing or resizing it with learned potentials"}, "ground_state": {"method": "r²SCAN", "program": "dft", "energy_above_hull_meV_per_atom": 0, "magnetic_order": "none"}, "run_times": {"this_property": ["r²SCAN relaxation in a fixed cell for the elastic constants, 2 runs (22 atoms, 4×4×4 k-mesh, 4 steps): 15 to 18 s each on 16 vCPUs (Intel Xeon)."]}}